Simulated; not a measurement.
{"reaction": "Ta((CH3)3CN)(N(CH3)2)3 + SiH(CH3)3 → TaH((CH3)3CN)(N(CH3)2)2 + Si(CH3)3(N(CH3)2)", "what": "Exchange of ligands in the gas: N(CH3)2 on Ta changes places with H on the Si of SiH(CH3)3.", "abbreviations": {"(CH3)3CN": "tert-butylimido, bound by N"}, "about": "One reaction of two uncharged molecules in the gas. The first is a precursor for atomic layer or chemical vapour deposition, a fragment of one or the product of its earlier exchanges, and the other a co-reactant, etchant, by-product or radical that it may meet. Such reactions run where doses overlap, and are only analogues of those on a surface. The reaction was listed by rule, so the same pair may react faster in another way, and its molecules may never have been made. Each is taken as a monomer, though some, such as BH3 and many of Al's, dimerise. Formulas show which atoms are joined, and no multiple bonds.", "method": {"program": "PySCF 2.15.1, in Gaussian basis sets with density fitting. Elements beyond Kr have scalar-relativistic core potentials, and lighter ones no relativity.", "search": "The learned potential OrbMol-v2 searched each molecule's shapes, conformers and spins. It sought the path from random guesses with the bonds half made, and by drawing the free molecules together, and followed each saddle down on both sides. Isomers of one complex are taken to interconvert freely.", "structures": "The lowest few forms of each molecule and the lowest path's saddles were relaxed in ωB97X-D3(BJ), in def2-TZVP with def2-SVP on C and H. So were that path's intermediates, and the reactants' complex and the deepest one where the potential binds them by over 34 kJ/mol, in one whole spin. That functional also gave the harmonic vibrations (by finite differences), the dipoles, the Mayer bond orders and the Hirshfeld charges, whose free atoms are spherical, spin-restricted Hartree–Fock ones.", "energies": "Single points on those structures in def2-TZVPD, with no counterpoise correction. ωB97M-V is the main method, and each molecule has the spin that is lowest in it. Open shells are unrestricted, and so is a singlet saddle, pair's complex or molecule with a partly filled d shell, where ωB97X-D3(BJ) finds that lower. Those states were tested for stability only in that functional, from which the others start. The d⁰ molecules of Cr, Ru and Os were tested too, unless a doubt says otherwise, but are taken as open shells only where all four functionals prefer that by 8 kJ/mol or more, since exact exchange favours it. Other singlet molecules are restricted and untested. r²SCAN has no exact exchange, and usually puts barriers too low. Spin–orbit coupling is left out, but for the levels of free O, OH and halogen atoms, which are from separate first-order PBE0 runs in our DFT code.", "thermal_terms": "Ideal gases at 1 bar, of rigid rotors with unscaled harmonic vibrations, each in one conformer. The entropy of modes under about 100 cm⁻¹ is damped by Grimme's formula. All the methods share these terms.", "rates": "Transition-state theory from the free reactants over each saddle, with Eckart's tunnelling. That is in series with their meeting, as hard spheres 5 Å across, and with the products' parting, by detailed balance with such a meeting (or for a single product, with its falling apart at kT/h). They're forward rates, in the limit of high pressure, with any complex in a steady state. An error of 10 kJ/mol changes one eightfold at 300 °C. The shared entropies' error can be tenfold too, and isn't in the spread."}, "known_errors": ["Against measurements on small molecules, ωB97M-V missed three of our five marks. Its reaction enthalpies are off by 7 kJ/mol on average (8%) in 27 cases with no transition metal, which passed, and by 20 (24%) in 14 with one, which missed. Its 16 rates of abstraction are off threefold on average, which passed. Its 12 other rates are off twentyfold, and their changes between like cases by 106%, which missed. The worst are its only two of transition metals: Ti(NMe2)4 with NH3 is ten million times too slow, for no known reason, and Fe(CO)4 with H2, which changes spin, 20,000 times too fast. Its 20 activation energies are off by 7 kJ/mol (42%), which missed. In that order CCSD(T), which lacks that Ti case, is off by 6%, 16%, elevenfold, eightfold and 21%. Four more cases have no calculated rate. Nearly all the rates are of silanes and germanes, and none is of Mo, W, Ru, Rh or Ir, nor of an exchange between centres, a silylation, an addition to an oxo or a transfer of O.", "In 47 random cases with a rate, most of them small, a separate search from other random starts gave one over ten times higher in 1 (2%), by 300,000 times, and over ten times lower in 2.", "DFT refines only the potential's lowest saddle for a stage, unless that fails. "], "molecules": {"Ta((CH3)3CN)(N(CH3)2)3": {"spin": "singlet", "reacting_bonds": ["Ta–N 2.00 Å, order 1.06"], "charges_e": ["Ta +0.67"], "dipole_D": 1.52, "symmetry_number": 3}, "SiH(CH3)3": {"spin": "singlet", "reacting_bonds": ["Si–H 1.49 Å, order 0.94"], "charges_e": ["Si +0.36"], "dipole_D": 0.64, "symmetry_number": 3}, "TaH((CH3)3CN)(N(CH3)2)2": {"spin": "singlet", "reacting_bonds": ["Ta–H 1.82 Å, order 0.98"], "charges_e": ["Ta +0.59"], "dipole_D": 2.71, "symmetry_number": 1}, "Si(CH3)3(N(CH3)2)": {"spin": "singlet", "reacting_bonds": ["Si–N 1.74 Å, order 1.07"], "charges_e": ["Si +0.41"], "dipole_D": 0.31, "symmetry_number": 1}}, "reaction_enthalpy_at_298_K_kJ_mol": {"ωB97M-V": 30.9, "PW6B95-D3(BJ)": 39.8, "PBE0-D3(BJ)": 36.7, "r²SCAN-D4": 38.9, "range": "8.9 kJ/mol, 24% of their mean size", "signs": "agree"}, "of_which_zero_point_kJ_mol": -2.3, "reaction_entropy_at_298_K_J_mol_K": 31.9, "ωB97M-V_reaction_free_energy_at_1_bar_kJ_mol": {"100 °C": 19.0, "200 °C": 15.7, "300 °C": 12.4, "400 °C": 9.1}, "paths": [{"whole_spin": "singlet", "tries": 200, "path": "The lowest found. A lower one may exist.", "stages": [{"saddle_between": "the reactants' complex and the products' complex, by descents on the potential, whose saddle is like this one", "imaginary_mode_cm-1": "51i", "enthalpy_over_the_free_reactants_at_298_K_kJ_mol": {"ωB97M-V": 43.0, "PW6B95-D3(BJ)": 40.8, "PBE0-D3(BJ)": 41.4, "r²SCAN-D4": 46.3, "range": "5.5 kJ/mol, 13% of their mean size", "signs": "agree"}, "of_which_zero_point_kJ_mol": 10.5, "entropy_at_298_K_J_mol_K": -214.7, "parting": ["Ta–N 2.13 Å, order 0.66", "Si–H 1.60 Å, order 0.55"], "forming": ["Ta–H 1.96 Å, order 0.35", "Si–N 2.16 Å, order 0.45"], "other_bonds_between_the_two": ["Ta–Si 2.99 Å, order 0.15"], "charge_on_the_first_reactants_atoms_e": 0.07, "structure_Å": "Ta 0.00 0.00 0.00; C -0.75 0.36 -4.03; H -1.64 -0.28 -3.90; H -0.85 0.91 -4.98; H 0.13 -0.30 -4.11; C -0.59 1.32 -2.84; C -1.83 2.22 -2.73; H -1.72 2.90 -1.87; H -2.74 1.62 -2.58; H -1.96 2.83 -3.64; C 0.67 2.18 -3.03; H 1.56 1.54 -3.07; H 0.61 2.77 -3.96; H 0.78 2.88 -2.19; N -0.45 0.56 -1.62; C 2.60 -1.23 0.87; H 2.15 -0.86 1.81; H 3.60 -0.75 0.78; H 2.78 -2.32 0.98; N 1.76 -0.93 -0.27; C 2.35 -1.35 -1.52; H 3.33 -0.85 -1.69; H 2.54 -2.44 -1.53; H 1.69 -1.11 -2.36; C -0.80 -2.20 1.64; H -1.47 -3.01 2.00; H -0.84 -1.39 2.38; H 0.23 -2.60 1.61; N -1.22 -1.72 0.32; C -1.11 -2.78 -0.68; H -0.10 -3.23 -0.67; H -1.29 -2.37 -1.68; H -1.85 -3.58 -0.48; C 1.67 2.28 0.83; H 1.36 3.32 0.60; H 2.47 2.34 1.60; H 2.13 1.86 -0.08; N 0.56 1.46 1.28; C -0.07 2.01 2.46; H -0.48 3.02 2.28; H 0.66 2.10 3.30; H -0.89 1.37 2.80; C -3.69 -1.35 1.90; H -4.76 -1.11 1.91; H -3.28 -1.06 2.88; H -3.59 -2.44 1.79; Si -2.93 -0.40 0.47; H -1.65 0.41 0.98; C -3.54 -1.01 -1.20; H -3.68 -2.10 -1.21; H -4.52 -0.54 -1.41; H -2.86 -0.74 -2.01; C -3.83 1.28 0.59; H -4.92 1.17 0.44; H -3.46 1.98 -0.18; H -3.66 1.76 1.57"}], "lowest_complexes_found": [{"what": "the products' complex", "enthalpy_over_the_free_reactants_at_298_K_kJ_mol": {"ωB97M-V": -12.2, "PW6B95-D3(BJ)": -4.1, "PBE0-D3(BJ)": 0.6, "r²SCAN-D4": 6.3, "range": "18.5 kJ/mol, of values near zero", "signs": "differ"}, "entropy_at_298_K_J_mol_K": -199.2, "parting": ["Ta–N 2.38 Å, order 0.31", "Si–H 2.66 Å, order 0.05"], "forming": ["Ta–H 1.85 Å, order 0.92", "Si–N 1.81 Å, order 0.83"], "charge_on_the_first_reactants_atoms_e": 0.02}]}], "rates": {"°C": [100, 200, 300, 400], "log10_rate_constant_cm3_per_molecule_and_s": {"ωB97M-V": [-23.7, -22.2, -21.3, -20.6], "PW6B95-D3(BJ)": [-23.4, -22.0, -21.1, -20.4], "PBE0-D3(BJ)": [-23.4, -22.1, -21.1, -20.4], "r²SCAN-D4": [-24.1, -22.6, -21.6, -20.8], "range": [0.7, 0.6, 0.5, 0.4]}, "ωB97M-V_log10_chance_per_collision": [-14.1, -12.7, -11.8, -11.1], "ωB97M-V_limited_at_300_°C_by": "a saddle", "ωB97M-V_tunnelling_factor_at_the_highest_saddle": [1.0, 1.0, 1.0, 1.0]}, "run_times": ["search over shapes, conformers and spins, with the learned potential OrbMol-v2, 2 runs (34 to 42 atoms): 93 to 234 s each on 16 vCPUs (AMD EPYC, Intel Xeon).", "ωB97X-D3(BJ) relaxations and vibrations, and single points in four functionals, in PySCF (42 atoms): 6,239 s on 32 vCPUs (AMD EPYC).", "search over shapes, conformers and spins, with the learned potential OrbMol-v2, 2 runs (14 to 22 atoms): 17 to 74 s each on 4 vCPUs (AMD EPYC, Intel Xeon).", "ωB97X-D3(BJ) relaxations and vibrations, and single points in four functionals, in PySCF (14 atoms): 213 s on 4 vCPUs (AMD EPYC).", "ωB97X-D3(BJ) relaxations and vibrations, and single points in four functionals, in PySCF (34 atoms): 4,123 s on 16 vCPUs (AMD EPYC).", "ωB97X-D3(BJ) relaxations and vibrations, and single points in four functionals, in PySCF (22 atoms): 660 s on 8 vCPUs (AMD EPYC).", "search for a reaction's path, with the learned potential OrbMol-v2 (56 atoms): 4,028 s on 16 vCPUs (Intel Xeon).", "ωB97X-D3(BJ) saddle search and vibrations, and single points in four functionals, in PySCF (56 atoms): 28,042 s on 32 vCPUs (AMD EPYC).", "ωB97X-D3(BJ) relaxation of a complex, its vibrations, and single points in four functionals, in PySCF (56 atoms): 24,259 s on 32 vCPUs (AMD EPYC).", "search for a reaction's path, with the learned potential OrbMol-v2 (56 atoms): 3,624 s on 32 vCPUs (AMD EPYC)."]}